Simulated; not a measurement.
{"material": "Pnnm CaCl₂(100) on P6₃/mmc WS₂(0001)", "family": "junctions of semiconductors and insulators", "design": {"substrate": "WS2", "film": "CaCl2", "fit": 1}, "method": "One abrupt interface between two stoichiometric slabs in vacuum, at 0 K, with the film strained to the substrate. Indices are on the axes of each space group's standard setting. Each crystal was relaxed beforehand in r²SCAN+rVV10 in VASP. The learned potential PET-MAD ranked its faces and endings, and with D3 chose the arrangement, and but for magnetic metals and some other magnets set the film's thinning and inner displacements and each slab's far face, which DFT holds as they are. r²SCAN+rVV10 in our DFT code (PAW, 480 eV, dipole correction) relaxed up to 6 Å on each side of the interface, and the same atoms of each slab alone, for up to three pairs of endings. The values are those of the pair with the highest work of separation less the cost of its two cuts, which is the potential's less what the bare slabs gain in DFT. Band edges are those of the unstrained bulk crystals in HSE06, plus any spin–orbit shift from r²SCAN in VASP, lined up by the atoms' potentials in each slab's middle, and followed to the interface along any field there.", "check_against_measurements": {"summary": "The valence offsets were compared with published measurements on 103 pairs, whatever face was measured, and the conduction offsets on 40, many of them derived from measured gaps. They were 0.91 and 0.93 eV off (root mean square). Half of the valence offsets were within 0.38 eV, but 19 missed by over 1 eV, and the worst by 3.9 eV. Sorted afterwards, those with a face that is said to be made neutral by a partly filled plane, or with a warning of a field, did no better than predicting no change, and those with a gap of over 6 eV were about 1.2 eV off. The work and the dipole are unchecked. About a fifth of the library was added after this comparison: most of its magnets, ordered alloys and semimetals, every crystal of over 24 atoms, and those with Pr, Nd or a noble gas.", "properties": {"valence offset": {"bar": "missed, with a mean error in a change of 0.92 eV, against a bar of 0.35 and 1.76 for predicting no change", "least_change_taken_as_resolved": "0.95 eV"}, "conduction offset": {"bar": "missed, with a mean error in a change of 0.70 eV, against a bar of 0.35 and 1.42 for predicting no change", "least_change_taken_as_resolved": "0.95 eV"}}}, "warnings": ["Nothing tests how far the two crystals would react in time, or whether this interface could be grown. Other faces, endings or oxygen contents can give very different values."], "caution": "Some of these results are doubtful; see the notes after them.", "substrate": {"formula": "WS2", "space_group": "P6_3/mmc", "lattice_lengths_A": [3.167, 3.167, 12.419], "face": "(0001)", "cells_in_the_ending": 1, "outer_planes_before_relaxing": "S, W at 1.6 Å", "on_the_relaxed_bare_face": "each element's outermost atom lies at a depth of 0.0 Å for S and 1.6 Å for W", "hse06_gap_eV": 1.5, "r2scan_rvv10_gap_without_spin_orbit_coupling_eV": 1.11, "spin_orbit_coupling_included": true, "bare_ionisation_energy_eV": 5.46, "bare_electron_affinity_eV": 3.95}, "film": {"formula": "CaCl2", "space_group": "Pnnm", "lattice_lengths_A": [6.204, 6.471, 4.142], "face": "(100)", "cells_in_the_ending": 1, "outer_planes_before_relaxing": "Cl, Ca at 1.4 Å, Cl₂ at 3.0 Å (the cut goes through a plane of Cl₂, and leaves it partly filled, with Cl)", "on_the_relaxed_bare_face": "each element's outermost atom lies at a depth of 0.0 Å for Cl and 1.6 Å for Ca", "note": "The lattice lengths are the unstrained crystal's, and the bare levels the strained film's.", "hse06_gap_eV": 7.04, "r2scan_rvv10_gap_without_spin_orbit_coupling_eV": 6.0, "spin_orbit_coupling_included": false, "bare_ionisation_energy_eV": 9.4, "bare_electron_affinity_eV": 2.35}, "fit": "4 cells of CaCl₂(100) on 12 of WS₂(0001), with [010] along [11-20], in 104.3 Å² and 216 atoms; the film is strained by −0.7% and −2.1% in the plane and +1.8% along its normal", "values": {"valence_offset_eV": -3.37, "conduction_offset_eV": 2.18, "work_of_separation_J_per_m2": 0.14, "shortest_distance_across_A": 3.32, "interface_dipole_eV": 0.58, "alignment": "straddling (type I), with the lower conduction edge in WS₂ and the higher valence edge in WS₂"}, "standard_errors": {}, "definitions": {"valence_offset_eV": "The film's valence edge less the substrate's.", "conduction_offset_eV": "The film's conduction edge less the substrate's.", "work_of_separation_J_per_m2": "The energy to part the interface into two relaxed slabs, with the film still strained.", "shortest_distance_across_A": "The shortest distance between an atom of the substrate and one of the film.", "interface_dipole_eV": "How far joining raises the film's levels against the substrate's, from where a common vacuum level puts them."}, "search": ["the learned potential PET-MAD, with D3's dispersion, relaxed 32 placings, and has a work of separation of 0.11 J/m² for this one", "WS₂ ends, before relaxing and in one cell of its face, in S, W at 1.6 Å", "CaCl₂ ends, before relaxing and in one cell of its face, in Cl, Ca at 1.4 Å, Cl₂ at 3.0 Å (the cut goes through a plane of Cl₂, and leaves it partly filled, with Cl)"], "other_endings": [], "bonding": "shortest distance across 3.32 Å (Cl–S, the film's atom first); contacts within 1.17 times their covalent radii and 0.7 Å of both atoms' shortest: none", "structure": {"cell_A": [[-6.335, 0.0, 0.0], [0.0, -16.458, 0.0], [0.0, 0.0, 57.6]], "symbols": "S W S S W S S W S S W S S W S S W S S W S S W S S W S S W S S W S S W S S W S S W S S W S S W S S W S S W S S W S S W S S W S S W S S W S S W S S W S S W S S W S S W S S W S S W S S W S S W S S W S S W S S W S S W S S W S S W S S W S S W S S W S S W S S W S S W S S W S S W S S W S S W S Cl Ca Cl Cl Ca Cl Cl Ca Cl Cl Ca Cl Cl Ca Cl Cl Ca Cl Cl Ca Cl Cl Ca Cl Cl Ca Cl Cl Ca Cl Cl Ca Cl Cl Ca Cl Cl Ca Cl Cl Ca Cl Cl Ca Cl Cl Ca Cl Cl Ca Cl Cl Ca Cl Cl Ca Cl Cl Ca Cl Cl Ca Cl Cl Ca Cl Cl Ca Cl Cl Ca Cl", "substrate_atoms": 144, "positions_from_the_learned_potential_A": [[-3.17, -12.8, 7.08], [-4.75, -11.89, 8.64], [-3.17, -12.8, 10.2], [-4.75, -11.89, 13.25], [-3.17, -12.8, 14.82], [-4.75, -11.89, 16.38], [-3.17, -12.8, 19.46], [-4.75, -11.89, 21.02], [-3.17, -12.8, 22.59], [-4.75, -11.89, 25.64], [-3.17, -12.81, 27.2], [-4.75, -11.89, 28.76], [-6.33, -12.8, 7.08], [-1.58, -11.89, 8.64], [-6.33, -12.8, 10.2], [-1.58, -11.89, 13.25], [0.0, -12.8, 14.82], [-1.58, -11.89, 16.38], [0.0, -12.8, 19.46], [-1.58, -11.89, 21.02], [0.0, -12.8, 22.59], [-1.58, -11.89, 25.63], [-0.0, -12.8, 27.2], [-1.58, -11.89, 28.76], [-1.58, -10.06, 7.08], [-3.17, -9.14, 8.64], [-1.58, -10.06, 10.2], [-3.17, -9.14, 13.25], [-1.58, -10.06, 14.82], [-3.17, -9.14, 16.38], [-1.58, -10.06, 19.46], [-3.17, -9.14, 21.02], [-1.58, -10.06, 22.59], [-3.17, -9.14, 25.64], [-1.58, -10.06, 27.2], [-3.17, -9.16, 28.75], [-3.17, -7.32, 7.08], [-4.75, -6.4, 8.64], [-3.17, -7.31, 10.2], [-4.75, -6.4, 13.25], [-3.17, -7.31, 14.82], [-4.75, -6.4, 16.38], [-3.17, -7.31, 19.46], [-4.75, -6.4, 21.02], [-3.17, -7.31, 22.59], [-4.75, -6.4, 25.65], [-3.17, -7.32, 27.21], [-4.75, -6.4, 28.78], [-4.75, -10.06, 7.08], [-0.0, -9.14, 8.64], [-4.75, -10.06, 10.2], [0.0, -9.14, 13.25], [-4.75, -10.06, 14.82], [0.0, -9.14, 16.38], [-4.75, -10.06, 19.46], [0.0, -9.14, 21.02], [-4.75, -10.06, 22.59], [-0.0, -9.14, 25.64], [-4.76, -10.06, 27.2], [-0.0, -9.15, 28.77], [-6.33, -7.32, 7.08], [-1.58, -6.4, 8.64], [-6.33, -7.31, 10.2], [-1.58, -6.4, 13.25], [0.0, -7.31, 14.82], [-1.58, -6.4, 16.38], [0.0, -7.31, 19.46], [-1.58, -6.4, 21.02], [0.0, -7.31, 22.59], [-1.59, -6.4, 25.65], [-0.0, -7.32, 27.22], [-1.59, -6.4, 28.78], [-1.58, -4.57, 7.08], [-3.17, -3.66, 8.64], [-1.58, -4.57, 10.2], [-3.17, -3.66, 13.25], [-1.58, -4.57, 14.82], [-3.17, -3.66, 16.38], [-1.58, -4.57, 19.46], [-3.17, -3.66, 21.02], [-1.58, -4.57, 22.59], [-3.17, -3.67, 25.64], [-1.59, -4.58, 27.21], [-3.17, -3.64, 28.76], [-3.17, -1.83, 7.08], [-4.75, -0.92, 8.64], [-3.17, -1.83, 10.2], [-4.75, -0.91, 13.25], [-3.17, -1.83, 14.82], [-4.75, -0.91, 16.38], [-3.17, -1.83, 19.46], [-4.75, -0.91, 21.02], [-3.17, -1.83, 22.59], [-4.75, -0.92, 25.63], [-3.17, -1.83, 27.19], [-4.76, -0.92, 28.76], [-4.75, -4.57, 7.08], [-0.0, -3.66, 8.64], [-4.75, -4.57, 10.2], [-6.33, -3.66, 13.25], [-4.75, -4.57, 14.82], [-6.33, -3.66, 16.38], [-4.75, -4.57, 19.46], [-6.33, -3.66, 21.02], [-4.75, -4.57, 22.59], [-0.0, -3.67, 25.64], [-4.75, -4.57, 27.21], [-0.0, -3.65, 28.78], [-6.33, -1.83, 7.08], [-1.58, -0.92, 8.64], [-6.33, -1.83, 10.2], [-1.58, -0.91, 13.25], [0.0, -1.83, 14.82], [-1.58, -0.91, 16.38], [0.0, -1.83, 19.46], [-1.58, -0.91, 21.02], [0.0, -1.83, 22.59], [-1.58, -0.91, 25.63], [-0.0, -1.83, 27.19], [-1.58, -0.92, 28.75], [-1.58, -15.54, 7.08], [-3.17, -14.63, 8.64], [-1.58, -15.54, 10.2], [-3.17, -14.63, 13.25], [-1.58, -15.54, 14.82], [-3.17, -14.63, 16.38], [-1.58, -15.54, 19.46], [-3.17, -14.63, 21.02], [-1.58, -15.54, 22.59], [-3.17, -14.63, 25.64], [-1.58, -15.55, 27.2], [-3.17, -14.63, 28.77], [-4.75, -15.54, 7.08], [-0.0, -14.63, 8.64], [-4.75, -15.54, 10.2], [-6.33, -14.63, 13.25], [-4.75, -15.54, 14.82], [-6.33, -14.63, 16.38], [-4.75, -15.54, 19.46], [-6.33, -14.63, 21.02], [-4.75, -15.54, 22.59], [-0.0, -14.63, 25.64], [-4.75, -15.55, 27.2], [-0.0, -14.63, 28.77], [-0.57, -10.63, 50.52], [-0.95, -12.69, 48.91], [-1.87, -10.63, 47.3], [-4.99, -12.69, 47.42], [-4.14, -10.63, 45.8], [-3.12, -12.69, 44.34], [-6.29, -10.64, 44.09], [-0.99, -12.69, 42.64], [-2.02, -10.63, 41.18], [-5.2, -12.68, 40.94], [-4.16, -10.63, 39.48], [-3.12, -12.69, 38.02], [-6.29, -10.64, 37.78], [-1.0, -12.7, 36.33], [-2.3, -10.65, 35.09], [-5.55, -12.68, 34.25], [-4.06, -10.63, 33.07], [-3.04, -12.71, 31.83], [-0.57, -14.75, 50.52], [-0.95, -0.35, 48.91], [-1.87, -14.75, 47.3], [-4.99, -0.35, 47.42], [-4.14, -14.75, 45.8], [-3.12, -0.35, 44.34], [-6.29, -14.76, 44.09], [-0.99, -0.35, 42.64], [-2.02, -14.74, 41.18], [-5.2, -0.34, 40.94], [-4.16, -14.74, 39.48], [-3.12, -0.35, 38.02], [-6.29, -14.76, 37.78], [-1.0, -0.35, 36.33], [-2.25, -14.76, 35.04], [-5.54, -0.38, 34.26], [-4.1, -14.75, 33.11], [-3.08, -0.34, 31.79], [-0.57, -2.41, 50.52], [-0.95, -4.46, 48.91], [-1.87, -2.4, 47.3], [-4.99, -4.46, 47.42], [-4.14, -2.4, 45.8], [-3.12, -4.46, 44.34], [-6.29, -2.41, 44.09], [-0.99, -4.46, 42.64], [-2.02, -2.4, 41.18], [-5.2, -4.45, 40.94], [-4.16, -2.4, 39.48], [-3.12, -4.46, 38.02], [-6.29, -2.41, 37.78], [-1.0, -4.46, 36.32], [-2.29, -2.4, 35.07], [-5.59, -4.45, 34.2], [-4.05, -2.42, 33.06], [-2.91, -4.51, 31.94], [-0.57, -6.52, 50.52], [-0.95, -8.58, 48.91], [-1.87, -6.52, 47.3], [-4.99, -8.58, 47.42], [-4.14, -6.52, 45.8], [-3.12, -8.58, 44.34], [-6.29, -6.53, 44.09], [-0.99, -8.58, 42.64], [-2.02, -6.51, 41.18], [-5.2, -8.57, 40.94], [-4.16, -6.51, 39.48], [-3.12, -8.58, 38.02], [-6.29, -6.53, 37.78], [-1.0, -8.59, 36.32], [-2.31, -6.52, 35.14], [-5.6, -8.6, 34.2], [-4.07, -6.53, 33.15], [-2.88, -8.55, 31.98]], "relaxed_positions_A": [[-3.17, -12.8, 7.08], [-4.75, -11.89, 8.64], [-3.17, -12.8, 10.2], [-4.75, -11.89, 13.25], [-3.17, -12.8, 14.82], [-4.75, -11.89, 16.38], [-3.17, -12.8, 19.46], [-4.75, -11.89, 21.02], [-3.17, -12.8, 22.59], [-4.75, -11.89, 25.65], [-3.17, -12.8, 27.22], [-4.76, -11.89, 28.78], [-6.33, -12.8, 7.08], [-1.58, -11.89, 8.64], [-6.33, -12.8, 10.2], [-1.58, -11.89, 13.25], [0.0, -12.8, 14.82], [-1.58, -11.89, 16.38], [0.0, -12.8, 19.46], [-1.58, -11.89, 21.02], [0.0, -12.8, 22.59], [-1.59, -11.89, 25.65], [-0.0, -12.8, 27.21], [-1.58, -11.89, 28.78], [-1.58, -10.06, 7.08], [-3.17, -9.14, 8.64], [-1.58, -10.06, 10.2], [-3.17, -9.14, 13.25], [-1.58, -10.06, 14.82], [-3.17, -9.14, 16.38], [-1.58, -10.06, 19.46], [-3.17, -9.14, 21.02], [-1.58, -10.06, 22.59], [-3.17, -9.14, 25.65], [-1.58, -10.06, 27.21], [-3.17, -9.16, 28.76], [-3.17, -7.32, 7.08], [-4.75, -6.4, 8.64], [-3.17, -7.31, 10.2], [-4.75, -6.4, 13.25], [-3.17, -7.31, 14.82], [-4.75, -6.4, 16.38], [-3.17, -7.31, 19.46], [-4.75, -6.4, 21.02], [-3.17, -7.31, 22.59], [-4.75, -6.4, 25.66], [-3.17, -7.32, 27.22], [-4.75, -6.4, 28.79], [-4.75, -10.06, 7.08], [-0.0, -9.14, 8.64], [-4.75, -10.06, 10.2], [0.0, -9.14, 13.25], [-4.75, -10.06, 14.82], [0.0, -9.14, 16.38], [-4.75, -10.06, 19.46], [0.0, -9.14, 21.02], [-4.75, -10.06, 22.59], [-0.0, -9.14, 25.65], [-4.75, -10.06, 27.21], [-0.0, -9.15, 28.78], [-6.33, -7.32, 7.08], [-1.58, -6.4, 8.64], [-6.33, -7.31, 10.2], [-1.58, -6.4, 13.25], [0.0, -7.31, 14.82], [-1.58, -6.4, 16.38], [0.0, -7.31, 19.46], [-1.58, -6.4, 21.02], [0.0, -7.31, 22.59], [-1.59, -6.4, 25.66], [-0.0, -7.32, 27.23], [-1.59, -6.4, 28.79], [-1.58, -4.57, 7.08], [-3.17, -3.66, 8.64], [-1.58, -4.57, 10.2], [-3.17, -3.66, 13.25], [-1.58, -4.57, 14.82], [-3.17, -3.66, 16.38], [-1.58, -4.57, 19.46], [-3.17, -3.66, 21.02], [-1.58, -4.57, 22.59], [-3.17, -3.66, 25.65], [-1.59, -4.57, 27.22], [-3.17, -3.64, 28.77], [-3.17, -1.83, 7.08], [-4.75, -0.92, 8.64], [-3.17, -1.83, 10.2], [-4.75, -0.91, 13.25], [-3.17, -1.83, 14.82], [-4.75, -0.91, 16.38], [-3.17, -1.83, 19.46], [-4.75, -0.91, 21.02], [-3.17, -1.83, 22.59], [-4.75, -0.91, 25.64], [-3.17, -1.83, 27.2], [-4.76, -0.92, 28.77], [-4.75, -4.57, 7.08], [-0.0, -3.66, 8.64], [-4.75, -4.57, 10.2], [-6.33, -3.66, 13.25], [-4.75, -4.57, 14.82], [-6.33, -3.66, 16.38], [-4.75, -4.57, 19.46], [-6.33, -3.66, 21.02], [-4.75, -4.57, 22.59], [-0.0, -3.67, 25.65], [-4.75, -4.57, 27.22], [-0.0, -3.65, 28.78], [-6.33, -1.83, 7.08], [-1.58, -0.92, 8.64], [-6.33, -1.83, 10.2], [-1.58, -0.91, 13.25], [0.0, -1.83, 14.82], [-1.58, -0.91, 16.38], [0.0, -1.83, 19.46], [-1.58, -0.91, 21.02], [0.0, -1.83, 22.59], [-1.58, -0.91, 25.64], [-0.0, -1.83, 27.2], [-1.58, -0.92, 28.77], [-1.58, -15.54, 7.08], [-3.17, -14.63, 8.64], [-1.58, -15.54, 10.2], [-3.17, -14.63, 13.25], [-1.58, -15.54, 14.82], [-3.17, -14.63, 16.38], [-1.58, -15.54, 19.46], [-3.17, -14.63, 21.02], [-1.58, -15.54, 22.59], [-3.17, -14.63, 25.65], [-1.58, -15.55, 27.22], [-3.17, -14.63, 28.78], [-4.75, -15.54, 7.08], [-0.0, -14.63, 8.64], [-4.75, -15.54, 10.2], [-6.33, -14.63, 13.25], [-4.75, -15.54, 14.82], [-6.33, -14.63, 16.38], [-4.75, -15.54, 19.46], [-6.33, -14.63, 21.02], [-4.75, -15.54, 22.59], [-0.0, -14.63, 25.65], [-4.75, -15.55, 27.22], [-0.0, -14.63, 28.78], [-0.57, -10.64, 50.55], [-0.95, -12.69, 48.93], [-1.87, -10.63, 47.32], [-4.99, -12.69, 47.44], [-4.14, -10.63, 45.83], [-3.12, -12.69, 44.36], [-6.29, -10.64, 44.12], [-0.99, -12.69, 42.66], [-2.02, -10.63, 41.2], [-5.2, -12.68, 40.96], [-4.16, -10.63, 39.5], [-3.12, -12.69, 38.05], [-6.29, -10.64, 37.8], [-1.0, -12.7, 36.35], [-2.29, -10.65, 35.12], [-5.55, -12.69, 34.29], [-4.07, -10.63, 33.13], [-3.04, -12.7, 31.86], [-0.57, -14.75, 50.55], [-0.95, -0.35, 48.93], [-1.87, -14.75, 47.32], [-4.99, -0.35, 47.44], [-4.14, -14.75, 45.83], [-3.12, -0.35, 44.36], [-6.29, -14.76, 44.12], [-0.99, -0.35, 42.66], [-2.02, -14.74, 41.2], [-5.2, -0.34, 40.96], [-4.16, -14.74, 39.5], [-3.12, -0.35, 38.05], [-6.29, -14.76, 37.8], [-1.0, -0.35, 36.35], [-2.25, -14.76, 35.08], [-5.54, -0.37, 34.3], [-4.1, -14.75, 33.14], [-3.06, -0.34, 31.84], [-0.57, -2.41, 50.55], [-0.95, -4.46, 48.93], [-1.87, -2.4, 47.32], [-4.99, -4.46, 47.44], [-4.14, -2.4, 45.83], [-3.12, -4.46, 44.36], [-6.29, -2.41, 44.12], [-0.99, -4.46, 42.66], [-2.02, -2.4, 41.2], [-5.2, -4.45, 40.96], [-4.16, -2.4, 39.5], [-3.12, -4.46, 38.05], [-6.29, -2.41, 37.8], [-1.0, -4.46, 36.34], [-2.28, -2.4, 35.11], [-5.58, -4.46, 34.25], [-4.07, -2.42, 33.13], [-2.91, -4.5, 31.98], [-0.57, -6.52, 50.55], [-0.95, -8.58, 48.93], [-1.87, -6.52, 47.32], [-4.99, -8.58, 47.44], [-4.14, -6.52, 45.83], [-3.12, -8.58, 44.36], [-6.29, -6.53, 44.12], [-0.99, -8.58, 42.66], [-2.02, -6.52, 41.2], [-5.2, -8.57, 40.96], [-4.16, -6.51, 39.5], [-3.12, -8.58, 38.05], [-6.29, -6.53, 37.8], [-1.0, -8.59, 36.34], [-2.31, -6.52, 35.16], [-5.59, -8.59, 34.24], [-4.08, -6.53, 33.17], [-2.88, -8.56, 32.01]], "largest_force_eV_per_A": 0.026}, "notes_on_the_results": {"warnings": ["CaCl₂'s bare levels, and so the dipole, are those of its partly filled plane, and may be far from a real surface's. So may the line-up, where the crystals hardly bond."]}, "run_times": ["structure search with the learned potential PET-MAD and D3 (216 atoms): 211 s on 16 vCPUs (AMD EPYC).", "r²SCAN+rVV10 potentials and edges of a bulk crystal in our DFT code, 2 runs (6 atoms): 4 to 7 s each on 16 vCPUs (AMD EPYC).", "HSE06 band edges of a bulk crystal in our DFT code, 2 runs (6 atoms): 8 to 10 s each on 16 vCPUs (AMD EPYC).", "r²SCAN+rVV10 relaxation of a slab in our DFT code (216 atoms): 361 s on 60 vCPUs (Intel Xeon).", "r²SCAN+rVV10 single point of a slab in our DFT code (216 atoms): 199 s on 60 vCPUs (Intel Xeon).", "r²SCAN+rVV10 relaxation of a slab in our DFT code, 2 runs (72 to 144 atoms): 149 to 260 s each on 16 vCPUs (Intel Xeon).", "r²SCAN+rVV10 single point of a slab in our DFT code, 2 runs (72 to 144 atoms): 43 to 114 s each on 16 vCPUs (Intel Xeon)."]}